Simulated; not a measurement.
{"series": "Adsorption of fluorinating gases on bare GaN(10-10)", "what_changes": "the gas", "about": "These values are gathered from the members' own records, and the series may have further members that aren't given here. A pair of members is compared in the methods that have both. The methods disagree on it if two put it in opposite orders, each by more than any stated margin, and it's otherwise too close to tell if one is within that margin. Signs are counted likewise. A percentage is null where the mean size is within the margin. Agreement between methods doesn't show that they're right.", "quantities": [{"quantity": "adsorption energy, in eV", "methods_and_checks": ["Plane-wave PAW DFT, with one adsorbate in a periodic slab's cell. A learned potential proposed the poses, r²SCAN+rVV10 relaxed the best, and the other functionals took its lowest structure, which they relaxed again on metals and left as it was elsewhere, so another form may be lower in them. Each value is for the lowest structure found in which the adsorbate stays whole, counted from the clean slab and the free adsorbate, and is negative for binding. A member that reacted in every start, or in effect in its lowest structure, is missing. Reactions weren't searched for and no barrier was calculated, so a member with no remark on a lower product may be only metastable too. Members can also differ in their cell, as each one's coverage shows, and unlike surfaces in their slab's thickness and in how fully they're ended."], "members": [{"member": "NF3", "note": "1.0 per nm²; N partly bonded to the surface's Ga at 2.44 Å; the search also met a lower product of a reaction, at -9.82 eV in r²SCAN+rVV10; its class is unchecked against measurements", "r²SCAN+rVV10": -0.41, "rev-vdW-DF2": -0.26, "RPBE-D3": -0.15, "HSE06-D3": -0.32, "ωB97M-V": -0.41}, {"member": "SF6", "note": "1.0 per nm²; no bond to the surface; the search also met a lower product of a reaction, at -2.50 eV in r²SCAN+rVV10; its class is unchecked against measurements", "r²SCAN+rVV10": -0.35, "rev-vdW-DF2": -0.22, "RPBE-D3": -0.22, "HSE06-D3": -0.31, "ωB97M-V": -0.35}, {"member": "XeF2", "note": "1.0 per nm²; F bonded to the surface's Ga at 1.95 Å; the search also met a lower product of a reaction, at -5.33 eV in r²SCAN+rVV10; its class is unchecked against measurements", "r²SCAN+rVV10": -1.06, "rev-vdW-DF2": -0.9, "RPBE-D3": -0.83, "HSE06-D3": -0.89, "ωB97M-V": -0.9}], "agreement": {"margin": 0.05, "all methods": {"on_each_member's_sign": {"agree": 3, "disagree": 0}, "on_each_pair's_order": {"agree": 2, "disagree": 1}}, "rev-vdW-DF2 against r²SCAN+rVV10": {"on_each_member's_sign": {"agree": 3, "disagree": 0}, "on_each_pair's_order": {"agree": 2, "disagree": 0, "too_close_to_tell": 1}, "mean_difference": 0.147, "mean_absolute_difference_as_percent_of_the_mean_size": 24.2, "mean_absolute_difference_in_changes_between_members_as_percent_of_their_mean_size": 4.2}, "RPBE-D3 against r²SCAN+rVV10": {"on_each_member's_sign": {"agree": 3, "disagree": 0}, "on_each_pair's_order": {"agree": 2, "disagree": 1}, "mean_difference": 0.207, "mean_absolute_difference_as_percent_of_the_mean_size": 34.1, "mean_absolute_difference_in_changes_between_members_as_percent_of_their_mean_size": 18.3}, "HSE06-D3 against r²SCAN+rVV10": {"on_each_member's_sign": {"agree": 3, "disagree": 0}, "on_each_pair's_order": {"agree": 2, "disagree": 0, "too_close_to_tell": 1}, "mean_difference": 0.1, "mean_absolute_difference_as_percent_of_the_mean_size": 16.5, "mean_absolute_difference_in_changes_between_members_as_percent_of_their_mean_size": 18.3}, "ωB97M-V against r²SCAN+rVV10": {"on_each_member's_sign": {"agree": 3, "disagree": 0}, "on_each_pair's_order": {"agree": 3, "disagree": 0}, "mean_difference": 0.0533, "mean_absolute_difference_as_percent_of_the_mean_size": 8.8, "mean_absolute_difference_in_changes_between_members_as_percent_of_their_mean_size": 22.5}}}]}